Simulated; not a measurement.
{"material": "P6₃/mmc La(0001) on I-42d CuInTe₂(103)", "family": "metals on semiconductors and insulators", "design": {"substrate": "CuInTe2", "film": "La", "fit": 1}, "method": "One abrupt interface between two stoichiometric slabs in vacuum, at 0 K, with the film strained to the substrate. Indices are on the axes of each space group's standard setting. Each crystal was relaxed beforehand in r²SCAN+rVV10 in VASP. The learned potential PET-MAD ranked its faces and endings, and with D3 chose the arrangement, and but for magnetic metals and some other magnets set the film's thinning and inner displacements and each slab's far face, which DFT holds as they are. r²SCAN+rVV10 in our DFT code (PAW, 480 eV, dipole correction) relaxed up to 6 Å on each side of the interface, and the same atoms of each slab alone, for up to three pairs of endings. The values are those of the pair with the highest work of separation less the cost of its two cuts, which is the potential's less what the bare slabs gain in DFT. Band edges are those of the unstrained bulk crystals in HSE06, plus any spin–orbit shift from r²SCAN in VASP, lined up by the atoms' potentials in each slab's middle, and followed to the interface along any field there.", "check_against_measurements": {"summary": "The barriers were compared with published measurements on 249 pairs, whatever face was measured and with a pair's two barriers related by its measured gap, and were 0.45 eV off for electrons and 0.53 for holes (root mean square), with the largest misses on wide gaps. Their differences between two substrates under one metal beat predicting none, though for electrons only narrowly without the gaps of over 5 eV, but those between two metals on one substrate didn't: they were 0.44 eV off against 0.38, though 70% of those measured at 0.2 eV or more had the right sign. The works were compared with those of 62 pairs, mostly from liquid drops on ceramics or glass and then raised by 28% (the median by which the solid metals' calculated surface energies exceed their liquids' measured surface tensions), and were 0.76 J/m² too high on average, most of all on nitrides, SiC and diamond, and their differences were worse than predicting none (1.04 against 0.54 J/m²). The dipole is unchecked. Where two metals' barriers were calculated to differ by 0.65 eV or more, the measured difference was typically a third of that, so a ranking of metals is the calculation's, and may not hold in real contacts. The 25 electron barriers that were calculated at 0.6 eV or less, with 1.5 eV or more for holes, were 0.5 eV too low on average. About a fifth of the library was added after this comparison: most of its magnets, ordered alloys and semimetals, every crystal of over 24 atoms, and those with Pr, Nd or a noble gas. Eleven electron barriers with those metals, seven of them Cr's, were then 0.77 eV off, or 0.43 without Cr on BN, which was 2.2 eV too low. Three more were stopped unfinished.", "properties": {"electron barrier": {"bar": "missed, with an error in a change of substrate of 0.63 eV, against a bar of 0.40 and 1.31 for predicting no change", "least_change_taken_as_resolved": "0.65 eV"}, "hole barrier": {"bar": "missed, with an error in a change of substrate of 0.80 eV, against a bar of 0.40 and 1.71 for predicting no change", "least_change_taken_as_resolved": "0.8 eV"}}, "failed": {"a barrier's change between two metals on one substrate": "an error of 0.44 eV, against a bar of 0.40 and 0.38 for predicting no change", "work of separation": "an error in a change of 1.04 J/m², against a bar of 0.45 and 0.54 for predicting no change"}}, "known_limit": "Against measurements of liquid metals on crystals with a gap, this method's works of separation did worse than predicting no change. They are those of ideal, clean faces, and can be many times the measured ones, above all on diamond, SiC and nitrides. Our DFT code often warns that a k-mesh, which is shifted off Γ, lacks the crystal's symmetry. For 107 bulk crystals with that warning, the HSE06 gaps were within 0.1 eV of VASP's. Its effect on the slabs is untested.", "warnings": ["Nothing tests how far the two crystals would react in time, or whether this interface could be grown. Other faces, endings or oxygen contents can give very different values."], "caution": "Some of these results are doubtful; see the notes after them.", "substrate": {"formula": "CuInTe2", "space_group": "I-42d", "lattice_lengths_A": [6.209, 6.209, 12.407], "face": "(103)", "cells_in_the_ending": 1, "outer_planes_before_relaxing": "Te, In at 0.3 Å, Te at 0.7 Å, In at 1.2 Å", "on_the_relaxed_bare_face": "each element's outermost atom lies at a depth of 0.0 Å for Te, 1.1 Å for In and 2.1 Å for Cu", "hse06_gap_eV": 0.83, "r2scan_rvv10_gap_without_spin_orbit_coupling_eV": 0.46, "spin_orbit_coupling_included": true, "bare_ionisation_energy_eV": 5.26, "bare_electron_affinity_eV": 4.43}, "film": {"formula": "La", "space_group": "P6_3/mmc", "lattice_lengths_A": [3.75, 3.75, 11.956], "face": "(0001)", "cells_in_the_ending": 1, "outer_planes_before_relaxing": "La, La at 3.0 Å", "note": "The lattice lengths are the unstrained crystal's, and the bare levels the strained film's.", "bare_work_function_eV": 3.4}, "fit": "12 cells of La(0001) on 2 of CuInTe₂(103), with [1-100] along [010], in 139.0 Å² and 160 atoms; the film is strained by −0.5% and −4.4% in the plane and +3.2% along its normal", "values": {"electron_barrier_eV": 0.17, "hole_barrier_eV": 0.66, "work_of_separation_J_per_m2": 2.14, "shortest_distance_across_A": 3.09, "interface_dipole_eV": -1.2}, "standard_errors": {"electron_barrier_eV": 0.2, "hole_barrier_eV": 0.2, "interface_dipole_eV": 0.2}, "definitions": {"electron_barrier_eV": "The substrate's conduction edge less the Fermi level.", "hole_barrier_eV": "The Fermi level less the substrate's valence edge.", "work_of_separation_J_per_m2": "The energy to part the interface into two relaxed slabs, with the film still strained.", "shortest_distance_across_A": "The shortest distance between an atom of the substrate and one of the film.", "interface_dipole_eV": "How far joining raises the film's levels against the substrate's, from where a common vacuum level puts them.", "standard_errors": "Rough allowances for tied endings, a field in a slab, charge in r²SCAN's bands or a semimetal's gap on the k-mesh. They aren't statistical, and leave out the method's own error."}, "search": ["the learned potential PET-MAD, with D3's dispersion, relaxed 64 placings of 2 pairs of endings, and has a work of separation of 2.15 J/m² for this one", "CuInTe₂ ends, before relaxing and in one cell of its face, in Te, In at 0.3 Å, Te at 0.7 Å, In at 1.2 Å", "La ends, before relaxing and in one cell of its face, in La, La at 3.0 Å"], "other_endings": ["in the same DFT with CuInTe₂ ending in Cu, Te at 0.4 Å, Cu at 0.9 Å, Te at 1.4 Å, which ranks 0.10 J/m² behind: electron barrier 0.05 eV, hole barrier 0.78 eV, dipole −0.92 eV and work of separation 2.03 J/m², with a bare ionisation energy of 5.09 eV for CuInTe₂ and La–Cu nearest across (its joined cell's furthest atom, of In, moved 1.92 Å; less sure, for charge in r²SCAN's own bands, a rearranged joined cell, a rearranged bare slab and a slab that may have changed form)"], "bonding": "shortest distance across 3.09 Å (La–Te, the film's atom first); contacts within 1.17 times their covalent radii and 0.7 Å of both atoms' shortest: La–Te 17.3 per nm² at 3.09–3.79 Å, La–Cu 1.4 per nm² at 3.12–3.17 Å, La–In 10.8 per nm² at 3.16–3.72 Å", "structure": {"cell_A": [[6.209, 0.0, 0.0], [0.0, 22.38, 0.0], [0.0, 0.0, 48.0]], "symbols": "Cu Te Cu Te In Te In Te Cu Te Cu Te In Te In Te Cu Te Cu Te In Te In Te Cu Te Cu Te In Te In Te Cu Te Cu Te In Te In Te Cu Te Cu Te In Te In Te Cu Te Cu Te In Te In Te Cu Te Cu Te In Te In Te Cu Te Cu Te In Te In Te Cu Te Cu Te In Te In Te Cu Te Cu Te In Te In Te Cu Te Cu Te In Te In Te Cu Te Cu Te In Te In Te Cu Te Cu Te In Te In Te La La La La La La La La La La La La La La La La La La La La La La La La La La La La La La La La La La La La La La La La La La La La La La La La", "substrate_atoms": 112, "positions_from_the_learned_potential_A": [[2.95, 6.14, 7.79], [1.32, 4.62, 6.88], [2.63, 2.87, 8.19], [1.33, 0.71, 7.82], [5.74, 9.89, 9.03], [4.6, 7.32, 9.15], [0.13, 5.07, 9.34], [4.65, 2.82, 9.73], [0.19, 0.84, 10.13], [1.78, 9.94, 10.68], [3.04, 7.74, 11.17], [1.55, 5.72, 11.69], [3.13, 3.42, 12.0], [1.34, 1.28, 12.43], [6.21, 10.32, 12.86], [4.66, 7.99, 13.17], [6.21, 6.01, 13.72], [4.87, 3.86, 14.15], [6.21, 1.71, 14.58], [1.55, 10.93, 15.13], [3.1, 8.6, 15.44], [1.34, 6.45, 15.87], [3.1, 4.29, 16.3], [1.55, 1.97, 16.61], [6.21, 11.18, 17.16], [4.87, 9.03, 17.59], [6.21, 6.88, 18.02], [4.66, 4.9, 18.57], [6.21, 2.57, 18.88], [4.44, 0.42, 19.31], [3.1, 9.46, 19.74], [1.55, 7.13, 20.05], [3.1, 5.16, 20.6], [1.76, 3.01, 21.03], [3.1, 0.86, 21.46], [4.66, 10.07, 22.01], [6.21, 7.74, 22.32], [4.44, 5.59, 22.75], [6.21, 3.44, 23.18], [4.66, 1.11, 23.5], [3.1, 10.33, 24.04], [1.76, 8.17, 24.47], [3.1, 6.02, 24.91], [1.53, 4.06, 25.48], [3.08, 1.75, 25.73], [4.36, 10.65, 26.27], [6.2, 8.54, 26.62], [4.59, 6.26, 26.99], [6.12, 4.25, 27.47], [4.81, 2.06, 27.94], [0.05, 22.27, 28.25], [1.42, 9.18, 29.04], [3.47, 6.96, 29.54], [1.33, 4.88, 29.6], [3.86, 3.52, 30.3], [1.47, 0.72, 30.34], [6.06, 17.33, 7.79], [4.43, 15.81, 6.88], [5.73, 14.06, 8.19], [4.43, 11.9, 7.82], [2.64, 21.08, 9.03], [1.49, 18.51, 9.15], [3.24, 16.26, 9.34], [1.55, 14.01, 9.73], [3.29, 12.04, 10.13], [4.89, 21.13, 10.68], [6.14, 18.93, 11.17], [4.65, 16.91, 11.69], [0.02, 14.61, 12.0], [4.44, 12.47, 12.43], [3.1, 21.51, 12.86], [1.55, 19.18, 13.17], [3.1, 17.2, 13.72], [1.76, 15.05, 14.15], [3.1, 12.9, 14.58], [4.66, 22.12, 15.13], [6.21, 19.79, 15.44], [4.44, 17.64, 15.87], [6.21, 15.48, 16.3], [4.66, 13.16, 16.61], [3.1, 22.37, 17.16], [1.76, 20.22, 17.59], [3.1, 18.07, 18.02], [1.55, 16.09, 18.57], [3.1, 13.76, 18.88], [1.34, 11.61, 19.31], [6.21, 20.65, 19.74], [4.66, 18.32, 20.05], [6.21, 16.35, 20.6], [4.87, 14.2, 21.03], [6.21, 12.05, 21.46], [1.55, 21.26, 22.01], [3.1, 18.93, 22.32], [1.34, 16.78, 22.75], [3.1, 14.63, 23.18], [1.55, 12.3, 23.5], [6.21, 21.52, 24.04], [4.87, 19.36, 24.47], [6.21, 17.21, 24.91], [4.67, 15.23, 25.47], [6.05, 12.8, 25.65], [1.4, 21.92, 26.15], [3.15, 19.76, 26.61], [1.54, 17.52, 26.96], [2.94, 15.42, 27.34], [1.64, 13.25, 27.7], [3.04, 11.16, 28.44], [4.91, 20.12, 28.83], [1.12, 18.31, 29.7], [3.27, 15.66, 30.0], [6.17, 15.54, 29.94], [4.7, 11.8, 30.42], [0.53, 20.23, 41.12], [2.51, 20.22, 38.31], [1.57, 18.47, 35.2], [1.36, 20.54, 32.33], [0.53, 16.5, 41.12], [2.51, 16.49, 38.31], [1.55, 14.37, 34.84], [1.5, 16.63, 32.58], [3.64, 18.36, 41.12], [5.62, 18.35, 38.31], [4.68, 16.46, 34.97], [4.42, 18.29, 31.49], [0.53, 12.77, 41.12], [2.51, 12.76, 38.31], [2.17, 10.86, 35.21], [1.61, 12.83, 30.75], [3.64, 14.63, 41.12], [5.62, 14.62, 38.31], [4.92, 12.78, 35.8], [4.62, 14.26, 32.62], [0.53, 9.04, 41.12], [2.51, 9.03, 38.31], [1.82, 7.44, 34.98], [3.06, 9.4, 31.87], [3.64, 10.9, 41.12], [5.62, 10.89, 38.31], [4.94, 8.61, 35.16], [6.0, 10.8, 33.25], [0.53, 5.31, 41.12], [2.51, 5.3, 38.31], [1.98, 3.62, 35.59], [3.14, 5.55, 32.65], [3.64, 7.17, 41.12], [5.62, 7.16, 38.31], [5.34, 5.29, 35.05], [0.01, 7.23, 31.43], [0.53, 1.58, 41.12], [2.51, 1.57, 38.31], [1.85, 21.87, 35.61], [2.99, 1.51, 33.18], [3.64, 3.44, 41.12], [5.62, 3.43, 38.31], [5.33, 1.54, 35.15], [0.26, 3.25, 32.19], [3.64, 22.09, 41.12], [5.62, 22.08, 38.31], [4.57, 20.4, 34.6], [4.58, 0.16, 30.8]], "relaxed_positions_A": [[2.95, 6.14, 7.79], [1.32, 4.62, 6.88], [2.63, 2.87, 8.19], [1.33, 0.71, 7.82], [5.74, 9.89, 9.03], [4.6, 7.32, 9.15], [0.13, 5.07, 9.34], [4.65, 2.82, 9.73], [0.19, 0.84, 10.13], [1.78, 9.94, 10.68], [3.04, 7.74, 11.17], [1.55, 5.72, 11.69], [3.13, 3.42, 12.0], [1.34, 1.28, 12.43], [6.21, 10.32, 12.86], [4.66, 7.99, 13.17], [6.21, 6.01, 13.72], [4.87, 3.86, 14.15], [6.21, 1.71, 14.58], [1.55, 10.93, 15.13], [3.1, 8.6, 15.44], [1.34, 6.45, 15.87], [3.1, 4.29, 16.3], [1.55, 1.97, 16.61], [6.21, 11.18, 17.16], [4.87, 9.03, 17.59], [6.21, 6.88, 18.02], [4.66, 4.9, 18.57], [6.21, 2.57, 18.88], [4.44, 0.42, 19.31], [3.1, 9.46, 19.74], [1.55, 7.13, 20.05], [3.1, 5.16, 20.6], [1.76, 3.01, 21.03], [3.1, 0.86, 21.46], [4.66, 10.07, 22.01], [6.21, 7.74, 22.32], [4.44, 5.59, 22.75], [6.21, 3.44, 23.18], [4.66, 1.11, 23.5], [3.1, 10.33, 24.04], [1.76, 8.17, 24.47], [3.1, 6.02, 24.91], [1.53, 4.07, 25.47], [3.1, 1.75, 25.77], [4.37, 10.61, 26.25], [6.24, 8.52, 26.7], [4.56, 6.28, 27.02], [6.09, 4.26, 27.44], [4.8, 2.08, 27.99], [-0.01, 22.27, 28.23], [1.33, 9.27, 29.2], [3.46, 6.98, 29.62], [1.3, 4.89, 29.59], [3.79, 3.44, 30.37], [1.42, 0.55, 30.37], [6.06, 17.33, 7.79], [4.43, 15.81, 6.88], [5.73, 14.06, 8.19], [4.43, 11.9, 7.82], [2.64, 21.08, 9.03], [1.49, 18.51, 9.15], [3.24, 16.26, 9.34], [1.55, 14.01, 9.73], [3.29, 12.04, 10.13], [4.89, 21.13, 10.68], [6.14, 18.93, 11.17], [4.65, 16.91, 11.69], [0.02, 14.61, 12.0], [4.44, 12.47, 12.43], [3.1, 21.51, 12.86], [1.55, 19.18, 13.17], [3.1, 17.2, 13.72], [1.76, 15.05, 14.15], [3.1, 12.9, 14.58], [4.66, 22.12, 15.13], [6.21, 19.79, 15.44], [4.44, 17.64, 15.87], [6.21, 15.48, 16.3], [4.66, 13.16, 16.61], [3.1, 22.37, 17.16], [1.76, 20.22, 17.59], [3.1, 18.07, 18.02], [1.55, 16.09, 18.57], [3.1, 13.76, 18.88], [1.34, 11.61, 19.31], [6.21, 20.65, 19.74], [4.66, 18.32, 20.05], [6.21, 16.35, 20.6], [4.87, 14.2, 21.03], [6.21, 12.05, 21.46], [1.55, 21.26, 22.01], [3.1, 18.93, 22.32], [1.34, 16.78, 22.75], [3.1, 14.63, 23.18], [1.55, 12.3, 23.5], [6.21, 21.52, 24.04], [4.87, 19.36, 24.47], [6.21, 17.21, 24.91], [4.69, 15.23, 25.46], [6.03, 12.78, 25.67], [1.39, 21.94, 26.15], [3.13, 19.76, 26.62], [1.53, 17.52, 26.97], [2.97, 15.46, 27.31], [1.66, 13.28, 27.65], [3.02, 11.14, 28.37], [4.99, 20.01, 28.77], [1.19, 18.28, 29.75], [3.28, 15.62, 29.97], [6.17, 15.53, 29.92], [4.68, 11.77, 30.36], [0.86, 20.15, 41.19], [2.84, 20.14, 38.39], [1.65, 18.53, 35.47], [1.42, 20.41, 32.44], [0.86, 16.42, 41.19], [2.84, 16.4, 38.39], [1.66, 14.34, 35.03], [1.48, 16.5, 32.56], [3.97, 18.28, 41.19], [5.95, 18.27, 38.39], [4.73, 16.52, 35.08], [4.46, 18.26, 31.51], [0.86, 12.69, 41.19], [2.84, 12.68, 38.39], [2.17, 10.85, 35.4], [1.57, 12.74, 30.69], [3.97, 14.55, 41.19], [5.95, 14.54, 38.39], [4.9, 12.82, 35.69], [4.6, 14.18, 32.61], [0.86, 8.96, 41.19], [2.84, 8.94, 38.39], [1.87, 7.4, 35.16], [3.12, 9.39, 32.01], [3.97, 10.82, 41.19], [5.95, 10.81, 38.39], [4.99, 8.67, 35.38], [6.06, 10.61, 33.07], [0.86, 5.23, 41.19], [2.84, 5.22, 38.39], [1.95, 3.62, 35.61], [3.15, 5.54, 32.65], [3.97, 7.09, 41.19], [5.95, 7.08, 38.39], [5.28, 5.18, 35.26], [-0.0, 7.1, 31.61], [0.86, 1.5, 41.19], [2.84, 1.48, 38.39], [1.86, 21.82, 35.62], [2.83, 1.62, 33.15], [3.97, 3.36, 41.19], [5.95, 3.35, 38.39], [5.35, 1.52, 35.37], [0.27, 3.16, 32.18], [3.97, 22.01, 41.19], [5.95, 22.0, 38.39], [4.74, 20.39, 34.7], [4.53, -0.02, 30.87]], "largest_force_eV_per_A": 0.127}, "notes_on_the_results": {"warnings": ["The Fermi level has reached r²SCAN's own conduction band, whose carriers hold it back, so the barriers are less sure. The edges are read just behind the relaxed atoms.", "The joined cell has rearranged, moving an atom of In in CuInTe₂ by 1.8 Å and an atom of La in La by 2.2 Å, and another search could end elsewhere.", "The crystals have begun to react or mix, and the values include that. These atoms have lost at least half of their shortest bonds to their own crystal, and are bonded to the other: 2 Te of CuInTe₂ (from In to La).", "In the joined cell, through much of the slab of La, some distances between neighbours have changed by about 0.5 Å beyond any strain, so it may no longer have the structure that is named.", "Relaxation hadn't settled in the joined cell (0.13 eV/Å)."]}, "run_times": ["structure search with the learned potential PET-MAD and D3 (160 atoms): 364 s on 16 vCPUs (Intel Xeon).", "r²SCAN+rVV10 potentials and edges of a bulk crystal in our DFT code (8 atoms): 7 s on 16 vCPUs (AMD EPYC).", "HSE06 band edges of a bulk crystal in our DFT code (8 atoms): 14 s on 16 vCPUs (AMD EPYC).", "r²SCAN+rVV10 relaxation of a slab in our DFT code, 6 runs (112 to 160 atoms): 722 to 4,302 s each on 16 vCPUs (Intel Xeon).", "r²SCAN+rVV10 single point of a slab in our DFT code, 2 runs (160 atoms): 374 to 755 s each on 60 vCPUs (AMD EPYC).", "r²SCAN+rVV10 single point of a slab in our DFT code, 2 runs (112 atoms): 453 to 572 s each on 16 vCPUs (Intel Xeon).", "r²SCAN+rVV10 relaxation of a slab in our DFT code (48 atoms): 2,276 s on 16 vCPUs (Intel Xeon).", "r²SCAN+rVV10 single point of a slab in our DFT code (48 atoms): 345 s on 16 vCPUs (Intel Xeon).", "r²SCAN+rVV10 relaxation of a slab in our DFT code (160 atoms): 2,842 s on 60 vCPUs (Intel Xeon)."]}